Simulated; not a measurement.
{"formula": "CuF3", "space_group": "P6_322", "property": "magnetic ground state among collinear orders", "method": {"name": "r²SCAN", "program": "dft", "known_error": "On insulators without a U in our tests, it told rightly whether a magnet has a net moment or is an antiferromagnet in 124 of 135, missed measured ordered moments by 0.4 μB on average, and gave an order to 9 of 22 that really have none. Its competing phases and elements may have used any of our builds. Put on one zero, their energies agreed within 0.13 meV per atom in nine of ten, but about one magnetic run in fifty ended in another state."}, "notes": ["The moments are spins alone, and a site's is that within a sphere whose radius is about 0.4 of its atom's shortest bond."], "caution": "Some of these results are doubtful; see the notes after them.", "values": {"magnetic_order": "antiferromagnetic", "kind_of_order_is_decided_in_this_method": true, "net_moment_μB_per_formula_unit": 0.0, "site_moments_μB": {"Cu": [1.12, -1.12]}, "list_of_orders": [{"order": "the ground state's order (spins opposed in all of the Cu–Cu pairs at 3.47 Å and none at 4.66 Å)", "energy_meV_per_magnetic_atom": -136}, {"order": "spins opposed in 2/3 of the Cu–Cu pairs at 3.47 Å and 2/3 at 4.66 Å", "energy_meV_per_magnetic_atom": -96}, {"order": "spins opposed in half of the Cu–Cu pairs at 3.47 Å and none at 4.66 Å", "energy_meV_per_magnetic_atom": -80}, {"order": "spins opposed in half of the Cu–Cu pairs at 3.47 Å and 2/3 at 4.66 Å", "energy_meV_per_magnetic_atom": -73}, {"order": "parallel spins", "energy_meV_per_magnetic_atom": 0}]}, "structure": {"cell": {"a": 4.673, "c": 4.417}, "sites": [["Cu", "2c", "1/3", "2/3", 0.25], ["F", "6g", 0.6551, 0, 0]], "relaxed_in": "r²SCAN", "starting_structure": "a guess, made by putting other elements into another crystal's structure, and relaxing or resizing it with learned potentials"}, "ground_state": {"method": "r²SCAN", "program": "dft", "energy_above_hull_meV_per_atom": 21}, "notes_on_the_results": {"notes": ["By their coarse meshes of k-points, the list's energies can be several meV off.", "The crystal lies 21 meV per atom above another structure of this formula, one from our own calculations in space group R-3c.", "Spins are opposed in all of the Cu–Cu pairs at 3.49 Å and in none at 4.42 Å. The spins form alternating (001) layers, 2.2 Å apart.", "This is the lowest state found from seven collinear starts. The list's distances and energies, per Cu, are from rougher runs with fewer k-points, on the structure relaxed from parallel spins. With the two compared states relaxed and with the full k-points, this state lies 165 meV per Cu below parallel spins. The list leaves out further states, from −54 up.", "Without a U, the gap in r²SCAN of a compound with moments on an open d shell can be several times too narrow."]}}